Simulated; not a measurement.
{"material": "Pnnm FeP₂(101) on I4mm Pb₂ZrTiO₆(110) [perovskite (100)]", "family": "junctions of semiconductors and insulators", "design": {"substrate": "Pb2ZrTiO6", "film": "FeP2", "fit": 1}, "method": "One abrupt interface between two stoichiometric slabs in vacuum, at 0 K, with the film strained to the substrate. Indices are on the axes of each space group's standard setting. Each crystal was relaxed beforehand in r²SCAN+rVV10 in VASP. The learned potential PET-MAD ranked its faces and endings, and with D3 chose the arrangement, and but for magnetic metals and some other magnets set the film's thinning and inner displacements and each slab's far face, which DFT holds as they are. r²SCAN+rVV10 in our DFT code (PAW, 480 eV, dipole correction) relaxed up to 6 Å on each side of the interface, and the same atoms of each slab alone, for up to three pairs of endings. The values are those of the pair with the highest work of separation less the cost of its two cuts, which is the potential's less what the bare slabs gain in DFT. Band edges are those of the unstrained bulk crystals in HSE06, plus any spin–orbit shift, lined up by the atoms' potentials in each slab's middle, and followed to the interface along any field there. The spin–orbit shifts of Pb₂ZrTiO₆ are HSE06's own, on that build. They're how far the whole zone's edges move, against the mean potential, when the coupling is turned on.", "check_against_measurements": {"summary": "The valence offsets were compared with published measurements on 103 pairs, whatever face was measured, and the conduction offsets on 40, many of them derived from measured gaps. They were 0.91 and 0.93 eV off (root mean square). Half of the valence offsets were within 0.38 eV, but 19 missed by over 1 eV, and the worst by 3.9 eV. Sorted afterwards, those with a face that is said to be made neutral by a partly filled plane, or with a warning of a field, did no better than predicting no change, and those with a gap of over 6 eV were about 1.2 eV off. The work and the dipole are unchecked. About a fifth of the library was added after this comparison: most of its magnets, ordered alloys and semimetals, every crystal of over 24 atoms, and those with Pr, Nd or a noble gas.", "properties": {"valence offset": {"bar": "missed, with a mean error in a change of 0.92 eV, against a bar of 0.35 and 1.76 for predicting no change", "least_change_taken_as_resolved": "0.95 eV"}, "conduction offset": {"bar": "missed, with a mean error in a change of 0.70 eV, against a bar of 0.35 and 1.42 for predicting no change", "least_change_taken_as_resolved": "0.95 eV"}}}, "known_limit": "Our DFT code often warns that a k-mesh, which is shifted off Γ, lacks the crystal's symmetry. For 107 bulk crystals with that warning, the HSE06 gaps were within 0.1 eV of VASP's. Its effect on the slabs is untested.", "warnings": ["Pb₂ZrTiO₆ is a small ordered cell, which stands for a crystal whose mixed atoms are usually disordered. Its gap and band edges may differ from a random one's by a few tenths of an eV.", "Nothing tests how far the two crystals would react in time, or whether this interface could be grown. Other faces, endings or oxygen contents can give very different values."], "caution": "Some of these results are doubtful; see the notes after them.", "substrate": {"formula": "Pb2ZrTiO6", "space_group": "I4mm", "lattice_lengths_A": [5.683, 5.683, 8.287], "face": "(110)", "cells_in_the_ending": 1, "outer_planes_before_relaxing": "ZrTiO₄, Pb₂O₂ at 2.0 Å", "on_the_relaxed_bare_face": "each element's outermost atom lies at a depth of 0.0 Å for O, 0.1 Å for Zr, 0.2 Å for Ti and 1.7 Å for Pb", "hse06_gap_eV": 3.11, "r2scan_rvv10_gap_without_spin_orbit_coupling_eV": 2.58, "spin_orbit_coupling_included": true, "bare_ionisation_energy_eV": 5.82, "bare_electron_affinity_eV": 2.71}, "film": {"formula": "FeP2", "space_group": "Pnnm", "lattice_lengths_A": [4.918, 5.621, 2.711], "face": "(101)", "cells_in_the_ending": 1, "outer_planes_before_relaxing": "P₂, Fe₂ at 0.4 Å, P₂ at 0.8 Å, P₂ at 2.4 Å", "on_the_relaxed_bare_face": "each element's outermost atom lies at a depth of 0.0 Å for P and 0.3 Å for Fe", "note": "The lattice lengths are the unstrained crystal's, and the bare levels the strained film's.", "hse06_gap_eV": 1.53, "r2scan_rvv10_gap_without_spin_orbit_coupling_eV": 0.68, "spin_orbit_coupling_included": false, "bare_ionisation_energy_eV": 5.81, "bare_electron_affinity_eV": 4.28}, "fit": "1 cell of FeP₂(101) on 1 of Pb₂ZrTiO₆(110), with [010] along [1-11], in 33.3 Å² and 110 atoms; the film is strained by +4.3% and +1.1% in the plane and −0.8% along its normal", "values": {"valence_offset_eV": 1.46, "conduction_offset_eV": -0.12, "work_of_separation_J_per_m2": 1.82, "shortest_distance_across_A": 1.68, "interface_dipole_eV": 1.45, "alignment": "between types I and II, as the two conduction edges are nearly level"}, "standard_errors": {}, "definitions": {"valence_offset_eV": "The film's valence edge less the substrate's.", "conduction_offset_eV": "The film's conduction edge less the substrate's.", "work_of_separation_J_per_m2": "The energy to part the interface into two relaxed slabs, with the film still strained.", "shortest_distance_across_A": "The shortest distance between an atom of the substrate and one of the film.", "interface_dipole_eV": "How far joining raises the film's levels against the substrate's, from where a common vacuum level puts them."}, "search": ["the learned potential PET-MAD, with D3's dispersion, relaxed 32 placings of 2 pairs of endings, and has a work of separation of 1.85 J/m² for this one", "Pb₂ZrTiO₆ ends, before relaxing and in one cell of its face, in ZrTiO₄, Pb₂O₂ at 2.0 Å", "FeP₂ ends, before relaxing and in one cell of its face, in P₂, Fe₂ at 0.4 Å, P₂ at 0.8 Å, P₂ at 2.4 Å", "Pb₂ZrTiO₆'s indices are on its ordered cell's axes, and its (110) is the (100) face of its parent perovskite"], "other_endings": ["in the same DFT with Pb₂ZrTiO₆ ending in Pb₂O₂, ZrTiO₄ at 2.1 Å, which ranks 0.74 J/m² behind: valence offset +2.22 eV, conduction offset +0.64 eV, dipole +2.43 eV and work of separation 1.08 J/m², with a bare ionisation energy of 5.60 eV for Pb₂ZrTiO₆ and P–O nearest across (its joined cell's furthest atom, of Pb, moved 0.41 Å; less sure, for next to no gap in the joined cell and states deep in a bare slab's gap)"], "bonding": "shortest distance across 1.68 Å (P–O, the film's atom first); contacts within 1.17 times their covalent radii and 0.7 Å of both atoms' shortest: P–O 3.0 per nm² at 1.68 Å, Fe–O 6.0 per nm² at 2.03–2.12 Å, P–Ti 3.0 per nm² at 2.44 Å, P–Zr 3.0 per nm² at 2.71 Å", "structure": {"cell_A": [[5.772, 0.0, 0.0], [-0.177, 5.769, 0.0], [0.0, 0.0, 56.0]], "symbols": "O Pb Pb O Zr Ti O O O O O Pb Pb O Zr Ti O O O O O Pb Pb O Zr Ti O O O O O Pb Pb O Zr Ti O O O O O Pb Pb O Zr Ti O O O O P P Fe Fe P P P P Fe Fe P P P P Fe Fe P P P P Fe Fe P P P P Fe Fe P P P P Fe Fe P P P P Fe Fe P P P P Fe Fe P P P P Fe Fe P P P P Fe Fe P P", "substrate_atoms": 50, "positions_from_the_learned_potential_A": [[4.8, 1.56, 7.2], [4.1, 3.86, 7.3], [1.29, 1.42, 7.23], [1.71, 3.7, 7.33], [4.5, 1.13, 9.19], [1.47, 4.09, 9.15], [3.43, 2.86, 9.25], [-0.03, 5.16, 9.09], [2.82, 5.53, 9.12], [0.63, 2.26, 9.29], [1.75, 3.92, 11.16], [1.43, 1.33, 11.31], [4.19, 4.09, 11.25], [4.72, 1.11, 11.28], [1.51, 4.14, 13.24], [4.49, 1.24, 13.24], [0.11, 5.5, 13.24], [3.18, 2.52, 13.24], [0.28, 2.45, 13.24], [3.16, 5.42, 13.24], [4.69, 1.05, 15.19], [4.25, 4.28, 15.25], [1.45, 1.39, 15.25], [1.72, 3.93, 15.31], [4.48, 1.25, 17.26], [1.52, 4.12, 17.26], [3.08, 2.61, 17.26], [0.2, 5.4, 17.26], [3.07, 5.33, 17.26], [0.36, 2.53, 17.26], [1.72, 3.93, 19.21], [1.45, 1.39, 19.27], [4.25, 4.28, 19.27], [4.69, 1.05, 19.33], [1.54, 4.13, 21.27], [4.51, 1.27, 21.27], [0.08, 5.46, 21.42], [3.14, 2.5, 21.22], [0.24, 2.47, 21.29], [3.14, 5.42, 21.26], [4.4, 1.12, 23.26], [4.46, 4.32, 23.18], [1.79, 1.39, 23.26], [1.79, 3.84, 23.33], [4.69, 1.11, 25.32], [1.52, 4.19, 25.22], [2.83, 2.33, 25.41], [0.27, 5.53, 24.86], [3.13, 5.25, 25.38], [0.13, 2.75, 25.32], [4.08, 3.19, 48.79], [5.44, 0.3, 48.8], [0.34, 2.36, 48.47], [3.26, 5.23, 48.47], [2.54, 1.57, 48.33], [1.1, 4.48, 48.33], [3.95, 4.46, 46.59], [5.45, 1.56, 46.59], [0.35, 3.7, 46.21], [3.3, 0.82, 46.21], [2.48, 2.91, 45.83], [1.21, 0.04, 45.83], [3.89, 5.76, 44.29], [5.38, 2.85, 44.29], [0.28, 4.99, 43.89], [3.25, 2.11, 43.89], [2.44, 4.23, 43.49], [1.13, 1.36, 43.49], [4.02, 1.33, 41.93], [5.33, 4.2, 41.93], [0.41, 0.57, 41.53], [3.21, 3.45, 41.54], [2.4, 5.57, 41.13], [1.09, 2.7, 41.13], [3.98, 2.68, 39.58], [5.29, 5.54, 39.58], [0.37, 1.91, 39.18], [3.17, 4.8, 39.18], [2.53, 1.15, 38.78], [1.05, 4.05, 38.78], [3.94, 4.02, 37.22], [5.43, 1.12, 37.22], [0.33, 3.26, 36.83], [3.31, 0.37, 36.83], [2.49, 2.49, 36.42], [1.01, 5.39, 36.43], [3.9, 5.37, 34.87], [5.39, 2.46, 34.87], [0.29, 4.6, 34.47], [3.27, 1.71, 34.47], [2.45, 3.84, 34.07], [1.15, 0.97, 34.07], [4.03, 0.94, 32.52], [5.35, 3.81, 32.51], [0.43, 0.18, 32.12], [3.23, 3.06, 32.12], [2.41, 5.17, 31.73], [1.1, 2.28, 31.75], [3.99, 2.23, 30.18], [5.26, 5.09, 30.24], [0.35, 1.47, 29.78], [3.18, 4.34, 29.78], [2.55, 0.68, 29.42], [1.03, 3.59, 29.41], [3.92, 3.51, 27.83], [5.34, 0.6, 27.88], [0.3, 2.69, 27.33], [3.03, 5.61, 27.45], [2.44, 1.98, 27.02], [0.94, 4.83, 27.56]], "relaxed_positions_A": [[4.8, 1.56, 7.2], [4.1, 3.86, 7.3], [1.29, 1.42, 7.23], [1.71, 3.7, 7.33], [4.5, 1.13, 9.19], [1.47, 4.09, 9.15], [3.43, 2.86, 9.25], [-0.03, 5.16, 9.09], [2.82, 5.53, 9.12], [0.63, 2.26, 9.29], [1.75, 3.92, 11.16], [1.43, 1.33, 11.31], [4.19, 4.09, 11.25], [4.72, 1.11, 11.28], [1.51, 4.14, 13.24], [4.49, 1.24, 13.24], [0.11, 5.5, 13.24], [3.18, 2.52, 13.24], [0.28, 2.45, 13.24], [3.16, 5.42, 13.24], [4.69, 1.05, 15.19], [4.25, 4.28, 15.25], [1.45, 1.39, 15.25], [1.72, 3.93, 15.31], [4.48, 1.25, 17.26], [1.52, 4.12, 17.26], [3.08, 2.61, 17.26], [0.2, 5.4, 17.26], [3.07, 5.33, 17.26], [0.36, 2.53, 17.26], [1.72, 3.93, 19.21], [1.45, 1.39, 19.27], [4.25, 4.28, 19.27], [4.69, 1.05, 19.33], [1.53, 4.14, 21.28], [4.5, 1.27, 21.29], [0.08, 5.48, 21.42], [3.14, 2.5, 21.19], [0.24, 2.47, 21.27], [3.14, 5.42, 21.22], [4.38, 1.13, 23.25], [4.41, 4.31, 23.24], [1.75, 1.38, 23.25], [1.82, 3.86, 23.32], [4.67, 1.11, 25.33], [1.49, 4.19, 25.23], [2.83, 2.35, 25.42], [0.25, 5.55, 24.83], [3.11, 5.27, 25.37], [0.13, 2.77, 25.27], [4.11, 3.09, 48.86], [5.47, 0.2, 48.87], [0.37, 2.27, 48.55], [3.29, 5.14, 48.55], [2.57, 1.48, 48.4], [1.12, 4.38, 48.41], [3.97, 4.36, 46.66], [5.47, 1.46, 46.67], [0.37, 3.6, 46.28], [3.33, 0.72, 46.29], [2.5, 2.81, 45.9], [1.24, -0.06, 45.91], [3.91, 5.66, 44.36], [5.4, 2.76, 44.36], [0.3, 4.9, 43.96], [3.28, 2.01, 43.97], [2.47, 4.13, 43.56], [1.16, 1.26, 43.56], [4.05, 1.24, 42.01], [5.36, 4.1, 42.01], [0.44, 0.47, 41.61], [3.24, 3.35, 41.61], [2.42, 5.48, 41.21], [1.12, 2.61, 41.21], [4.01, 2.58, 39.65], [5.32, 5.45, 39.65], [0.4, 1.81, 39.26], [3.2, 4.7, 39.26], [2.56, 1.05, 38.85], [1.08, 3.95, 38.86], [3.97, 3.92, 37.3], [5.45, 1.02, 37.3], [0.36, 3.16, 36.9], [3.33, 0.27, 36.9], [2.52, 2.4, 36.5], [1.04, 5.3, 36.5], [3.92, 5.27, 34.95], [5.41, 2.36, 34.94], [0.32, 4.5, 34.55], [3.29, 1.62, 34.55], [2.48, 3.74, 34.14], [1.17, 0.87, 34.15], [4.06, 0.84, 32.59], [5.37, 3.71, 32.59], [0.45, 0.08, 32.19], [3.25, 2.96, 32.19], [2.43, 5.07, 31.79], [1.13, 2.2, 31.8], [4.03, 2.19, 30.23], [5.29, 5.07, 30.26], [0.38, 1.43, 29.84], [3.22, 4.3, 29.82], [2.57, 0.65, 29.45], [1.06, 3.6, 29.38], [3.9, 3.51, 27.82], [5.37, 0.63, 27.9], [0.29, 2.66, 27.29], [3.07, 5.61, 27.47], [2.43, 1.98, 27.01], [0.95, 4.84, 27.52]], "largest_force_eV_per_A": 0.041}, "notes_on_the_results": {"warnings": ["The slab of FeP₂ carries a field, by which its levels are put 0.27 eV lower at the interface than in its middle. The values are less sure for that.", "Alone, the slab of FeP₂ has states deep in its gap, as a face that isn't fully reconstructed does. Its bare levels, the dipole and the work may therefore be far from a real surface's, and so may the line-up where the crystals hardly bond.", "The joined cell has next to no gap in r²SCAN, so the offsets depend on how the states there are filled.", "The comparison with measurements had no search of the whole zone, and took every spin–orbit shift from r²SCAN, so it doesn't test how the edges of Pb₂ZrTiO₆ and FeP₂ are found here."]}, "run_times": ["structure search with the learned potential PET-MAD and D3 (110 atoms): 350 s on 16 vCPUs (AMD EPYC).", "r²SCAN+rVV10 potentials and edges of a bulk crystal in our DFT code, 2 runs (6 to 10 atoms): 7 s each on 16 vCPUs (AMD EPYC).", "HSE06 band edges of a bulk crystal in our DFT code, 2 runs (6 to 10 atoms): 6 to 39 s each on 16 vCPUs (AMD EPYC, Intel Xeon).", "r²SCAN+rVV10 relaxation of a slab in our DFT code, 5 runs (50 to 110 atoms): 66 to 1,006 s each on 16 vCPUs (AMD EPYC, Intel Xeon).", "r²SCAN+rVV10 single point of a slab in our DFT code, 5 runs (50 to 110 atoms): 23 to 150 s each on 16 vCPUs (AMD EPYC, Intel Xeon).", "HSE06 band edges of Pb₂ZrTiO₆, at listed points and over the zone, in our DFT code (10 atoms): 21 s on 16 vCPUs (AMD EPYC).", "HSE06 band edges of Pb₂ZrTiO₆ over the zone, without and with spin–orbit coupling, each started from r²SCAN, in our DFT code (10 atoms): 351 s on 16 vCPUs (Intel Xeon).", "HSE06 band edges of FeP₂, at listed points and over the zone, in our DFT code (6 atoms): 11 s on 16 vCPUs (AMD EPYC)."]}